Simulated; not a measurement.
{"formula": "BaPtAl9", "space_group": "P6_3/mmc", "property": "plasma frequency and Fermi velocity", "method": {"name": "r²SCAN", "program": "The DFT code and BoltzTraP2 26.3.1", "known_error": "In our tests on 28 metals, its plasma frequencies missed the measured ones by 13% in the median and were mostly too high, most of all in the magnets Fe and FeSn, at 1.7 and 2.6 times the measured."}, "notes": ["BoltzTraP2 interpolated the bands from 114 irreducible k-points. The sums over the Fermi surface are at 300 K, without spin–orbit coupling. The plasma frequency is Drude's, unscreened. All electrons are taken to have one mean free path λ, which isn't calculated. Correlations that make electrons heavier are left out."], "structure": {"cell": {"a": 7.657, "c": 8.309}, "sites": [["Ba", "2b", 0, 0, 0.25], ["Pt", "2c", "1/3", "2/3", 0.25], ["Al", "6h", 0.5271, 0.0542, 0.25], ["Al", "12k", 0.2101, 0.4202, 0.007]], "relaxed_in": "r²SCAN", "starting_structure": "a guess, made by putting other elements into another crystal's structure, and relaxing or resizing it with learned potentials"}, "values": {"plasma_frequency_eV": 3.93, "rms_fermi_velocity_1e5_m_per_s": 6.88, "resistivity_times_mean_free_path_1e-16_ohm_m2": 22.6, "lowest_plasma_frequency_eV": 3.45, "highest_plasma_frequency_eV": 4.15, "resistivity_times_mean_free_path_along_best_axis_1e-16_ohm_m2": 20.2, "resistivity_times_mean_free_path_along_worst_axis_1e-16_ohm_m2": 29.5}, "ground_state": {"method": "r²SCAN", "program": "dft", "energy_above_hull_meV_per_atom": 7, "magnetic_order": "none"}, "notes_on_the_results": {"notes": ["The plasma frequency is 4.15 eV in the ab plane and 3.45 along c, with a root mean square of 3.93. On their own k-mesh, these sums have 0.24 states per eV and atom at the Fermi level.", "The resistivity times λ is 20.2 × 10⁻¹⁶ Ω m² in the ab plane and 29.5 along c, with a harmonic mean of 22.6."]}, "run_times": {"this_property": ["r²SCAN single point with band energies, 5 runs (22 atoms, 5×5×5 k-mesh): from 8 s (bands at 28 k-points) to 25 s (bands at 320 k-points) on 16 vCPUs (AMD EPYC), summing to 78 s.", "BoltzTraP2, band interpolation and Boltzmann transport, 3 runs (22 atoms, 12 bands): from 5 s (28 irreducible k-points) to 6 s (60 irreducible k-points) on 4 vCPUs (Intel Xeon), summing to 16 s.", "Together these used 22 vCPU-minutes."]}}